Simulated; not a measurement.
{"formula": "Na4Ca2TiAs4", "space_group": "Cc", "property": "orbital make-up of the electronic states", "method": {"name": "r²SCAN+rVV10, with Löwdin's projections of the states", "program": "our DFT code", "known_error": "In our tests on 61 crystals, our DFT code and VASP agreed within 0.05 eV on a centre and 1 point on a share nine times in ten, but another choice of orbitals often changes a share by 10 to 60% of itself, and typically moves a centre by 0.1 eV, or by 0.3 for an early metal's d and 0.7 for a metal's p."}, "notes": ["Our DFT code projects the states on free atoms' orbitals, made orthogonal by Löwdin's method, and our own script averages over energy, so counts and shares are approximate.", "A shell's centre is the mean energy of the middle 80% of its filled states, over all its element's atoms, and its marks are the means around their 10% and 90% points. Its count includes its share of the bonds, so a formally empty shell has one too.", "Energies are from the valence-band top, and states are counted down to −17 eV. A shell may have gaps between its marks, so its centre is a mean and needn't be a level. Weight in a distant band can pull a mark far out, and the centre too.", "The shares of the highest filled and the lowest empty state are means over any states that are degenerate with them. Those within 0.3 eV can differ, since a flatter band nearby can outweigh that state.", "The rest of the states lies in shells that aren't named, such as most elements' outer s, or in no orbital, as between the atoms. Most metals' empty p shells aren't projected on, so their neighbours' counts and shares take in part of that weight.", "The empty d shell of Ca is projected on for the shares, and not for the counts.", "The d shell of Ca is wide enough to take in part of the neighbours' states, so its weight in the filled states can be too high.", "The remaining notes are on the crystal's structure and ground state.", "The gap in r²SCAN+rVV10 is typically 20 to 30% too narrow, by our tests."], "structure": {"cell": {"a": 9.367, "b": 16.24, "c": 7.273, "beta": 92.02}, "sites": [["Na", "4a", 0, 0.0705, 0], ["Na", "4a", 0.0931, 0.4274, 0.548], ["Na", "4a", 0.0894, 0.2329, 0.6922], ["Na", "4a", 0.2997, 0.3593, 0.0231], ["Ca", "4a", 0.2908, 0.0268, 0.6911], ["Ca", "4a", 0.5004, 0.2358, 0.6993], ["Ti", "4a", 0.2982, 0.1668, 0.3056], ["As", "4a", 0.0052, 0.4081, 0.9343], ["As", "4a", 0.0812, 0.0934, 0.3973], ["As", "4a", 0.2905, 0.3079, 0.4139], ["As", "4a", 0.2997, 0.1614, 0.9677]], "relaxed_in": "r²SCAN+rVV10", "starting_structure": "a guess, made by putting other elements into another crystal's structure, and relaxing or resizing it with learned potentials"}, "values": {"filled_shells": {"Ti 3d": {"electrons_per_atom": 2.8, "centre_eV": -1.37, "lower_mark_eV": null, "upper_mark_eV": -0.8}, "As 4s": {"electrons_per_atom": 1.7, "centre_eV": -9.4, "lower_mark_eV": -9.9, "upper_mark_eV": -8.9}, "As 4p": {"electrons_per_atom": 4.6, "centre_eV": -1.28, "lower_mark_eV": -2.4, "upper_mark_eV": -0.3}}, "shares_within_0.3_eV_of_the_valence_band_top_percent": {"As 4p": 85, "Ca 3d": 9, "Ti 3d": 3, "the rest": 3}, "shares_within_0.3_eV_of_the_conduction_band_bottom_percent": {"Ti 3d": 45, "Ca 3d": 30, "As 4p": 10, "As 4s": 2, "the rest": 13}, "shares_of_the_highest_filled_state_percent": {"As 4p": 86, "Ca 3d": 8, "Ti 3d": 3, "the rest": 3}, "shares_of_the_lowest_empty_state_percent": {"Ti 3d": 40, "Ca 3d": 34, "As 4p": 8, "As 4s": 1, "the rest": 16}}, "ground_state": {"method": "r²SCAN+rVV10", "program": "our DFT code", "energy_above_hull_meV_per_atom": 0, "magnetic_order": "none"}, "notes_on_the_results": {"notes": ["Part of Ti 3d lies far down, among the s bands, which pull its lower mark down to −4.2 eV, so that isn't given as a value."]}, "run_times": {"this_property": ["Our DFT code, r²SCAN+rVV10 single point with density of states, 2 runs (22 atoms, 36 k-points, 392-point k-mesh for the density of states): 2.6 to 4.3 min each on 16 vCPUs (Intel Xeon).", "Of these, the runs added for the analysis of the shells (methods run: r²SCAN+rVV10) used 42 vCPU-minutes.", "Of these, the runs added for the analysis of the band edges (methods run: r²SCAN+rVV10) used 68 vCPU-minutes.", "A calculation may also rest on runs that weren't added for it."]}}